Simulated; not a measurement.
{"property": "nucleation of a metal on a surface: a small cluster, flat against heaped", "metal": "Mg", "atoms": 5, "substrate": "Si(111), with one CH₃ on each top Si atom", "series": ["Mg clusters on Si(111), with one CH₃ on each top Si atom, by the number of atoms", "Clusters of 5 atoms on Si(111), with one CH₃ on each top Si atom, by the metal", "Clusters of 5 Mg atoms, by the substrate"], "slab": "The slab was cut from the bulk crystal, with 3 bilayers and an H-capped back. The lowest bilayer and its H are held. Its cell has 99 atoms. A cluster on top may be only metastable, and bindings can't be compared between metals here.", "method": "Plane-wave PAW DFT, with a dipole correction, a 2×2 k-mesh and 0.03 eV of Gaussian smearing, from which the energies are extrapolated to none. r²SCAN+rVV10 (cutoff 510 eV) chose the structures. PBEsol (510 eV) and rev-vdW-DF2 (510 eV) relaxed those again wherever they give a value, with no wider search. All are on r²SCAN+rVV10's lattice. In the DFT code each final energy had a search for lower electronic states with collinear spins, which doesn't try every magnetic order. There is no spin–orbit, zero-point or thermal term, and no vibrations were calculated. The free atom is in each method's lowest state, which needn't be the real atom's.", "search": "The learned potentials PET-MAD-S v1.6.0 and PET-OMat-S v1.0.0 (with D3) and a third one relaxed 490 random, grown and altered starts, and any that split or came within 4.3 Å of its periodic image was dropped. r²SCAN+rVV10 at 450 eV on a 1×1 k-mesh shifted off Γ began to relax 20 of their low structures, and went on with 8, of which 4 had the full settings. A potential also chose some of the relaxations' steps, but every structure here ends on DFT's own forces (at most 0.06 eV/Å, or 0.08 in the other relaxed methods).", "definitions": "A cluster is heaped if an atom sits on top of others, or stands over 1.2 Å above one and clearly further from the slab, so an upright one counts. Any other is called flat, and can be tilted, puckered or even three-dimensional. Either may be a saddle. One under which a bond of the slab has parted counts apart, as reacted. Reactions, alloying and defects weren't searched for. But for their difference, the energies are of the lower of flat and heaped, and a positive binding is a gain.", "known_errors": "This method missed our own marks against measurements. In r²SCAN+rVV10, dimers' binding on metals had a median error of 47% (0.09 eV; always guessing the measured median gives 34%), too strong in 6 of 14, with the right sign in 10 of 11 changes over 0.1 eV. Lone atoms' binding, nearly all on metals, had a median error of 26% (0.53 eV; always guessing the measured median gives 15%), too strong in 21 of 26, with the right sign in 48 of 62 changes over 0.1 eV. Whether the flat cluster of six is the lower gave the observed wetting in 50 of 59 pairs, and wrongly said 'wets' in 9 and 'does not wet' in 0, while guessing that metals alone are wetted gets 50. No nitride, silica or passivated face was among these. A search of twice the effort from another seed, on 25 random pairs of this sort, ended over 0.1 eV lower for 8 of 129 structures and as much higher for 1 (by at most 1.2 eV, or 11% of that one's binding against free atoms). It found 6 forms that the first hadn't, and missed 3. With a denser mesh (and a metal one layer thicker) or a wider sheet, the binding per atom of 12 clusters of four against free atoms moved by at most 0.09 eV (2%). Heaped less flat moved by at most 0.11 eV (10% of its mean size), but for one case whose new search missed the lowest heap, by 2.0 eV.", "doubts": ["Some of these results are doubtful; see the notes after them."], "energies_eV": {"heaped less flat, for the whole cluster (positive if flat is lower)": {"r²SCAN+rVV10": -0.6, "PBEsol": -0.65, "rev-vdW-DF2": -0.33}, "binding per atom, against lone adatoms": {"r²SCAN+rVV10": 0.42, "PBEsol": 0.45, "rev-vdW-DF2": 0.24}, "binding of the last atom, against a lone adatom": {"r²SCAN+rVV10": 0.46, "PBEsol": 0.51, "rev-vdW-DF2": 0.27}, "energy per atom over the bulk metal": {"r²SCAN+rVV10": 1.29, "PBEsol": 1.22, "rev-vdW-DF2": 1.01}, "binding per atom, against free atoms": {"r²SCAN+rVV10": 0.53, "PBEsol": 0.5, "rev-vdW-DF2": 0.36}, "binding against two clusters, of 3 and 2 atoms": {"r²SCAN+rVV10": 1.27, "PBEsol": 1.32, "rev-vdW-DF2": 0.76}}, "agreement_on_the_sign": {"heaped less flat, for the whole cluster (positive if flat is lower)": "all 3 methods agree", "binding per atom, against lone adatoms": "all 3 methods agree"}, "changes_of_form": ["Of the flat structures that r²SCAN+rVV10 followed, 3 came too near its periodic image. So the one that is given may be barely stable, or a saddle."], "structures_in_r²SCAN+rVV10": {"surface_cell_ang": [[11.53, 0.0], [-5.77, 9.99]], "flat": {"shape": "planar", "raised_atoms": 0, "distances_between_neighbours_ang": [3.24, 3.26, 3.32, 3.33, 3.34, 3.35], "each_atom's_nearest_in_the_slab_ang": ["H 3.29", "H 3.46", "H 3.33", "H 3.37", "H 3.43"], "heights_over_the_clean_slab's_highest_atom_but_H_ang": [3.51, 3.5, 3.54, 3.51, 3.54], "largest_move_of_a_slab_atom_but_H_ang": 0.01, "bader_charge_e": 0.19, "atoms'_Hirshfeld_moments_muB": [0.0, 0.0, 0.0, 0.0, 0.0], "moment_of_the_cell_muB": 0.0, "highest_filled_and_lowest_empty_level_on_the_mesh_from_the_vacuum_eV": [-3.8, -3.0], "binding_within_the_cluster_lifted_off_and_frozen_eV": 1.3, "binding_of_that_frozen_cluster_to_the_slab_eV": 0.75, "distance_to_its_periodic_image_ang": 4.9, "atoms_from_its_middle_ang": ["Mg 3.33 -0.06 -0.01", "Mg 0.01 0.00 -0.02", "Mg -1.71 2.87 0.02", "Mg 1.70 -2.86 -0.01", "Mg -3.33 0.04 0.02"], "nearest_slab_atoms_ang": ["H 2.34 -0.18 -3.14", "H -0.99 2.07 -3.14", "H 2.56 -1.93 -3.14", "H -3.21 1.38 -3.13", "H -2.91 -1.24 -3.13", "H 0.43 -3.51 -3.13", "H 0.63 1.38 -3.13", "H -1.50 -0.17 -3.14", "H 0.93 -1.25 -3.14", "H -3.41 3.14 -3.12", "H 4.48 1.38 -3.12", "H 4.78 -1.25 -3.12", "H -1.28 4.72 -3.12", "H -5.35 -0.18 -3.12", "H 2.85 -4.58 -3.12"]}, "heaped": {"shape": "three-dimensional", "raised_atoms": 1, "distances_between_neighbours_ang": [2.96, 2.97, 2.97, 3.23, 3.23, 3.24, 3.24, 3.3, 3.31], "each_atom's_nearest_in_the_slab_ang": ["H 3.80", "H 3.16, H 3.45, H 3.58, H 3.62", "H 3.34", "H 5.69", "H 3.87"], "heights_over_the_clean_slab's_highest_atom_but_H_ang": [4.17, 3.43, 3.39, 5.98, 4.2], "largest_move_of_a_slab_atom_but_H_ang": 0.02, "bader_charge_e": 0.13, "atoms'_Hirshfeld_moments_muB": [-0.2, 0.0, 0.0, 0.0, 0.2], "moment_of_the_cell_muB": 0.0, "highest_filled_and_lowest_empty_level_on_the_mesh_from_the_vacuum_eV": [-3.68, -2.9], "binding_within_the_cluster_lifted_off_and_frozen_eV": 2.23, "binding_of_that_frozen_cluster_to_the_slab_eV": 0.42, "distance_to_its_periodic_image_ang": 6.0, "atoms_from_its_middle_ang": ["Mg 1.39 -2.40 -0.06", "Mg 1.29 0.75 -0.81", "Mg -1.28 -0.73 -0.85", "Mg -0.02 -0.02 1.75", "Mg -1.39 2.40 -0.03"], "nearest_slab_atoms_ang": ["H 1.62 1.42 -3.88", "H -2.69 -0.83 -3.87", "H -0.28 -1.92 -3.87", "H -0.58 0.73 -3.86", "H 1.12 -0.85 -3.86", "H 3.25 0.72 -3.85"]}}, "lone_adatom": {"binding_against_the_free_atom_eV": {"r²SCAN+rVV10": 0.11, "PBEsol": 0.05, "rev-vdW-DF2": 0.12}, "in_r²SCAN+rVV10": {"each_atom's_nearest_in_the_slab_ang": ["H 3.52"], "heights_over_the_clean_slab's_highest_atom_but_H_ang": [3.57], "largest_move_of_a_slab_atom_but_H_ang": 0.01, "bader_charge_e": 0.05, "atoms'_Hirshfeld_moments_muB": [0.0], "moment_of_the_cell_muB": 0.0, "highest_filled_and_lowest_empty_level_on_the_mesh_from_the_vacuum_eV": [-4.03, -2.8]}}, "free_atom's_unpaired_electrons": {"r²SCAN+rVV10": 0.0, "PBEsol": 0.0, "rev-vdW-DF2": 0.0, "HSE06+D3(BJ)": 0.0}, "bulk_metal_cohesive_energy_eV": {"r²SCAN+rVV10": 1.82, "PBEsol": 1.72, "rev-vdW-DF2": 1.37}, "clean_slab_in_r²SCAN+rVV10": {"band_edges_from_the_vacuum_on_a_3x3_mesh_through_Gamma_eV": [-3.96, -2.72]}, "other_runs": "Those of the lone adatom, the clean slab and the other references are in this pair's record of two atoms, and each smaller cluster's in its own.", "notes_on_the_results": {"doubts": ["With 5 Mg a learned potential gave a lower structure that came too near its periodic image, such as an endless chain, so a larger cell may hold a lower and longer shape.", "The program questioned the state or energy of the flat cluster of 4 in HSE06+D3(BJ) (dispersion_reference_change)."]}, "run_times": ["relaxations with a learned potential, and not DFT, 5 runs (104 atoms): 1 to 14 s each on one shared H100.", "search for a cluster's structures on the learned potential PET-MAD-S v1.6.0 (104 atoms): 408 s on 8 vCPUs (Intel Xeon).", "search for a cluster's structures on the learned potential PET-OMat-S v1.0.0 (104 atoms): 1,326 s on 8 vCPUs (AMD EPYC).", "r²SCAN+rVV10 points of a first look at a cluster, in the DFT code, 4 runs (104 atoms): 10 to 19 s each on one H100.", "r²SCAN+rVV10 points of a first look at a cluster (first steps chosen on PET-OMat-S v1.0.0, corrected to them), in the DFT code, 10 runs (104 atoms): 17 to 27 s each on one H100.", "r²SCAN+rVV10 points of a first look at a cluster (first steps chosen on PET-MAD-S v1.6.0, corrected to them), in the DFT code, 6 runs (104 atoms): 19 to 26 s each on one H100.", "r²SCAN+rVV10 points that relax a cluster (first steps chosen on PET-OMat-S v1.0.0, corrected to them), in the DFT code, 4 runs (104 atoms): 27 to 35 s each on one H100.", "r²SCAN+rVV10 points that relax a cluster, in the DFT code, 2 runs (104 atoms): 8 to 9 s each on one H100.", "r²SCAN+rVV10 points that relax a cluster, with the search for lower states, in the DFT code, 3 runs (104 atoms): 20 to 74 s each on one H100.", "r²SCAN+rVV10 points that relax a cluster, with the search for lower states (first steps chosen on PET-OMat-S v1.0.0, corrected to them), in the DFT code (104 atoms): 44 s on one H100.", "PBEsol points that relax a cluster, with the search for lower states, in the DFT code, 2 runs (104 atoms): 14 to 16 s each on one H100.", "rev-vdW-DF2 points that relax a cluster, with the search for lower states, in the DFT code, 2 runs (104 atoms): 15 to 18 s each on one H100.", "r²SCAN+rVV10 single points of a cluster lifted off its slab, with the search for lower states, in the DFT code, 2 runs (5 atoms): 10 to 17 s each on one H100."]}